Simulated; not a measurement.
{"material": "P-4m2 Ga₂AsP(100) [zincblende (110)] on C2/m Al₂O₃(100)", "family": "junctions of semiconductors and insulators", "design": {"substrate": "Al2O3 C2/m", "film": "Ga2AsP", "fit": 1}, "method": "One abrupt interface between two stoichiometric slabs in vacuum, at 0 K, with the film strained to the substrate. Indices are on the axes of each space group's standard setting. Each crystal was relaxed beforehand in r²SCAN+rVV10 in VASP. The learned potential PET-MAD ranked its faces and endings, and with D3 chose the arrangement, and but for magnetic metals and some other magnets set the film's thinning and inner displacements and each slab's far face, which DFT holds as they are. r²SCAN+rVV10 in our DFT code (PAW, 480 eV, dipole correction) relaxed up to 6 Å on each side of the interface, and the same atoms of each slab alone, for up to three pairs of endings. The values are those of the pair with the highest work of separation less the cost of its two cuts, which is the potential's less what the bare slabs gain in DFT. Band edges are those of the unstrained bulk crystals in HSE06, plus any spin–orbit shift from r²SCAN in VASP, lined up by the atoms' potentials in each slab's middle, and followed to the interface along any field there.", "check_against_measurements": {"summary": "The valence offsets were compared with published measurements on 103 pairs, whatever face was measured, and the conduction offsets on 40, many of them derived from measured gaps. They were 0.91 and 0.93 eV off (root mean square). Half of the valence offsets were within 0.38 eV, but 19 missed by over 1 eV, and the worst by 3.9 eV. Sorted afterwards, those with a face that is said to be made neutral by a partly filled plane, or with a warning of a field, did no better than predicting no change, and those with a gap of over 6 eV were about 1.2 eV off. The work and the dipole are unchecked. About a fifth of the library was added after this comparison: most of its magnets, ordered alloys and semimetals, every crystal of over 24 atoms, and those with Pr, Nd or a noble gas.", "properties": {"valence offset": {"bar": "missed, with a mean error in a change of 0.92 eV, against a bar of 0.35 and 1.76 for predicting no change", "least_change_taken_as_resolved": "0.95 eV"}, "conduction offset": {"bar": "missed, with a mean error in a change of 0.70 eV, against a bar of 0.35 and 1.42 for predicting no change", "least_change_taken_as_resolved": "0.95 eV"}}}, "known_limit": "Our DFT code often warns that a k-mesh, which is shifted off Γ, lacks the crystal's symmetry. For 107 bulk crystals with that warning, the HSE06 gaps were within 0.1 eV of VASP's. Its effect on the slabs is untested.", "warnings": ["Under this face, Ga₂AsP's ordered cell has planes with unlike shares of As and P, where a random alloy's are alike. So its bare levels and the values belong to this ordering and ending, and needn't be the alloy's.", "Ga₂AsP is a small ordered cell, which stands for a crystal whose mixed atoms are usually disordered. Its gap and band edges may differ from a random one's by a few tenths of an eV.", "Nothing tests how far the two crystals would react in time, or whether this interface could be grown. Other faces, endings or oxygen contents can give very different values."], "substrate": {"formula": "Al2O3", "space_group": "C2/m", "lattice_lengths_A": [11.754, 2.903, 5.61], "face": "(100)", "cells_in_the_ending": 1, "outer_planes_before_relaxing": "AlO₂, Al at 0.9 Å, O₂ at 2.0 Å", "on_the_relaxed_bare_face": "each element's outermost atom lies at a depth of 0.0 Å for O and 0.3 Å for Al", "hse06_gap_eV": 6.64, "r2scan_rvv10_gap_without_spin_orbit_coupling_eV": 5.57, "spin_orbit_coupling_included": false, "bare_ionisation_energy_eV": 7.93, "bare_electron_affinity_eV": 1.3}, "film": {"formula": "Ga2AsP", "space_group": "P-4m2", "lattice_lengths_A": [3.912, 3.912, 5.561], "face": "(100)", "cells_in_the_ending": 1, "outer_planes_before_relaxing": "GaP, GaAs at 2.0 Å", "on_the_relaxed_bare_face": "each element's outermost atom lies at a depth of 0.0 Å for P, 0.5 Å for Ga and 2.1 Å for As", "note": "The lattice lengths are the unstrained crystal's, and the bare levels the strained film's.", "hse06_gap_eV": 1.76, "r2scan_rvv10_gap_without_spin_orbit_coupling_eV": 1.45, "spin_orbit_coupling_included": true, "bare_ionisation_energy_eV": 5.4, "bare_electron_affinity_eV": 3.64}, "fit": "3 cells of Ga₂AsP(100) on 4 of Al₂O₃(100), with [001] along [001], in 65.1 Å² and 232 atoms; the film is strained by +0.9% and −1.1% in the plane and +0.0% along its normal", "values": {"valence_offset_eV": 2.78, "conduction_offset_eV": -2.1, "work_of_separation_J_per_m2": 0.31, "shortest_distance_across_A": 2.08, "interface_dipole_eV": 0.25, "alignment": "straddling (type I), with the lower conduction edge in Ga₂AsP and the higher valence edge in Ga₂AsP"}, "standard_errors": {}, "definitions": {"valence_offset_eV": "The film's valence edge less the substrate's.", "conduction_offset_eV": "The film's conduction edge less the substrate's.", "work_of_separation_J_per_m2": "The energy to part the interface into two relaxed slabs, with the film still strained.", "shortest_distance_across_A": "The shortest distance between an atom of the substrate and one of the film.", "interface_dipole_eV": "How far joining raises the film's levels against the substrate's, from where a common vacuum level puts them."}, "search": ["the learned potential PET-MAD, with D3's dispersion, relaxed 32 placings of 2 pairs of endings, and has a work of separation of 0.29 J/m² for this one", "Al₂O₃ ends, before relaxing and in one cell of its face, in AlO₂, Al at 0.9 Å, O₂ at 2.0 Å", "Ga₂AsP ends, before relaxing and in one cell of its face, in GaP, GaAs at 2.0 Å", "Ga₂AsP's indices are on its ordered cell's axes, and its (100) is the (110) face of its parent zincblende"], "other_endings": ["in the same DFT with Ga₂AsP ending in GaAs, GaP at 2.0 Å, which ranks 0.03 J/m² behind: valence offset +2.19 eV, conduction offset −2.69 eV, dipole −0.37 eV and work of separation 0.29 J/m², with a bare ionisation energy of 5.38 eV for Ga₂AsP and As–O nearest across (its joined cell's furthest atom, of Ga, moved 0.59 Å)"], "bonding": "shortest distance across 2.08 Å (Ga–O, the film's atom first); contacts within 1.17 times their covalent radii and 0.7 Å of both atoms' shortest: Ga–O 1.5 per nm² at 2.08 Å, P–Al 1.5 per nm² at 2.58 Å", "structure": {"cell_A": [[0.0, 5.61, 0.0], [-11.611, 0.0, 0.0], [0.0, 0.0, 60.48]], "symbols": "O O Al Al O O Al Al O O O O Al Al O O Al Al O O O O Al Al O O Al Al O O O O Al Al O O Al Al O O O O Al Al O O Al Al O O O O Al Al O O Al Al O O O O Al Al O O Al Al O O O O Al Al O O Al Al O O O O Al Al O O Al Al O O O O Al Al O O Al Al O O O O Al Al O O Al Al O O O O Al Al O O Al Al O O O O Al Al O O Al Al O O O O Al Al O O Al Al O O O O Al Al O O Al Al O O O O Al Al O O Al Al O O Ga As Ga P Ga As Ga P Ga As Ga P Ga As Ga P Ga As Ga P Ga As Ga P Ga As Ga P Ga As Ga P Ga As Ga P Ga As Ga P Ga As Ga P Ga As Ga P Ga As Ga P Ga As Ga P Ga As Ga P Ga As Ga P Ga As Ga P Ga As Ga P", "substrate_atoms": 160, "positions_from_the_learned_potential_A": [[-7.26, 1.14, 7.58], [-7.26, 4.31, 7.61], [-8.71, 5.53, 7.84], [-7.26, 2.72, 8.42], [-8.71, 2.7, 9.44], [-8.71, 5.56, 9.66], [-7.26, 5.52, 10.63], [-8.71, 2.8, 11.32], [-7.26, 3.97, 11.41], [-7.26, 1.45, 11.52], [-8.71, 2.64, 13.26], [-5.81, 0.11, 13.39], [-7.26, 1.28, 13.43], [-8.71, 4.16, 14.2], [-7.26, 4.11, 15.18], [-7.26, 1.41, 15.29], [-8.71, 1.36, 16.27], [-7.26, 4.23, 17.04], [-8.71, 5.41, 17.08], [-5.81, 2.88, 17.21], [-7.26, 4.06, 18.97], [-7.26, 1.53, 19.09], [-8.71, 2.71, 19.14], [-7.26, 5.59, 19.9], [-8.71, 5.54, 20.89], [-8.71, 2.83, 20.99], [-7.26, 2.78, 21.98], [-8.71, 0.05, 22.74], [-7.26, 1.23, 22.79], [-7.26, 4.31, 22.91], [-8.7, 5.5, 24.7], [-5.84, 2.96, 24.81], [-7.27, 4.14, 24.87], [-8.69, 1.42, 25.65], [-7.25, 1.39, 26.67], [-7.3, 4.21, 26.82], [-5.78, 4.14, 27.71], [-7.09, 1.27, 28.55], [-5.72, 2.58, 28.57], [-5.7, 0.07, 28.6], [-4.35, 1.14, 7.58], [-4.35, 4.31, 7.61], [-5.81, 5.53, 7.84], [-4.35, 2.72, 8.42], [-5.81, 2.7, 9.44], [-5.8, 5.56, 9.66], [-4.35, 5.52, 10.63], [-5.8, 2.8, 11.32], [-4.35, 3.97, 11.41], [-4.35, 1.45, 11.52], [-5.81, 2.64, 13.26], [-2.9, 0.11, 13.39], [-4.35, 1.28, 13.43], [-5.81, 4.16, 14.2], [-4.35, 4.11, 15.18], [-4.35, 1.41, 15.29], [-5.81, 1.36, 16.27], [-4.35, 4.23, 17.04], [-5.81, 5.41, 17.08], [-2.9, 2.88, 17.21], [-4.35, 4.06, 18.97], [-4.35, 1.53, 19.09], [-5.81, 2.71, 19.14], [-4.35, 5.59, 19.9], [-5.81, 5.54, 20.89], [-5.81, 2.83, 20.99], [-4.35, 2.78, 21.98], [-5.81, 0.05, 22.74], [-4.35, 1.23, 22.79], [-4.35, 4.31, 22.91], [-5.84, 5.48, 24.69], [-2.91, 2.96, 24.73], [-4.36, 4.12, 24.82], [-5.83, 1.4, 25.61], [-4.34, 1.35, 26.51], [-4.37, 4.2, 26.68], [-2.9, 4.18, 27.64], [-4.27, 1.33, 28.34], [-2.88, 2.6, 28.44], [-2.86, 0.12, 28.48], [-1.45, 1.14, 7.58], [-1.45, 4.31, 7.61], [-2.9, 5.53, 7.84], [-1.45, 2.72, 8.42], [-2.9, 2.7, 9.44], [-2.9, 5.56, 9.66], [-1.45, 5.52, 10.63], [-2.9, 2.8, 11.32], [-1.45, 3.97, 11.41], [-1.45, 1.45, 11.52], [-2.9, 2.64, 13.26], [-0.0, 0.11, 13.39], [-1.45, 1.28, 13.43], [-2.9, 4.16, 14.2], [-1.45, 4.11, 15.18], [-1.45, 1.41, 15.29], [-2.9, 1.36, 16.27], [-1.45, 4.23, 17.04], [-2.9, 5.41, 17.08], [-0.0, 2.88, 17.21], [-1.45, 4.06, 18.97], [-1.45, 1.53, 19.09], [-2.9, 2.71, 19.14], [-1.45, 5.59, 19.9], [-2.9, 5.54, 20.89], [-2.9, 2.83, 20.99], [-1.45, 2.78, 21.98], [-2.9, 0.05, 22.74], [-1.45, 1.23, 22.79], [-1.45, 4.31, 22.91], [-2.91, 5.46, 24.64], [-11.58, 2.97, 24.77], [-1.45, 4.12, 24.81], [-2.91, 1.4, 25.51], [-1.45, 1.36, 26.45], [-1.45, 4.22, 26.65], [-0.03, 4.21, 27.67], [-1.47, 1.36, 28.24], [-0.11, 2.64, 28.49], [-0.05, 0.15, 28.52], [-10.16, 1.14, 7.58], [-10.16, 4.31, 7.61], [-11.61, 5.53, 7.84], [-10.16, 2.72, 8.42], [-11.61, 2.7, 9.44], [-11.61, 5.56, 9.66], [-10.16, 5.52, 10.63], [-11.61, 2.8, 11.32], [-10.16, 3.97, 11.41], [-10.16, 1.45, 11.52], [-11.61, 2.64, 13.26], [-8.71, 0.11, 13.39], [-10.16, 1.28, 13.43], [0.0, 4.16, 14.2], [-10.16, 4.11, 15.18], [-10.16, 1.41, 15.29], [0.0, 1.36, 16.27], [-10.16, 4.23, 17.04], [0.0, 5.41, 17.08], [-8.71, 2.88, 17.21], [-10.16, 4.06, 18.97], [-10.16, 1.53, 19.09], [0.0, 2.71, 19.14], [-10.16, 5.59, 19.9], [0.0, 5.54, 20.89], [0.0, 2.83, 20.99], [-10.16, 2.78, 21.98], [0.0, 0.05, 22.74], [-10.16, 1.23, 22.79], [-10.16, 4.31, 22.91], [-11.58, 5.49, 24.66], [-8.7, 2.96, 24.81], [-10.15, 4.14, 24.85], [-11.57, 1.42, 25.56], [-10.15, 1.43, 26.62], [-10.14, 4.26, 26.74], [-8.76, 4.33, 27.81], [-10.27, 1.42, 28.49], [-8.93, 2.94, 28.93], [-8.72, 0.31, 28.64], [-3.18, 5.58, 52.16], [-1.25, 4.38, 52.9], [-1.24, 3.1, 50.78], [-3.18, 1.74, 50.63], [-3.18, 0.36, 48.68], [-1.24, 4.51, 48.74], [-1.25, 3.1, 46.76], [-3.18, 1.74, 46.76], [-3.18, 0.39, 44.8], [-1.25, 4.54, 44.8], [-1.25, 3.1, 42.85], [-3.18, 1.74, 42.85], [-3.18, 0.39, 40.89], [-1.25, 4.54, 40.89], [-1.25, 3.1, 38.94], [-3.18, 1.74, 38.94], [-3.18, 0.39, 36.98], [-1.25, 4.54, 36.98], [-1.23, 3.1, 35.04], [-3.18, 1.75, 35.07], [-3.19, 0.4, 33.13], [-1.23, 4.59, 33.1], [-1.24, 2.8, 31.53], [-3.21, 1.65, 31.16], [-7.05, 5.58, 52.16], [-5.12, 4.38, 52.9], [-5.11, 3.1, 50.78], [-7.05, 1.74, 50.63], [-7.05, 0.36, 48.68], [-5.11, 4.51, 48.74], [-5.12, 3.1, 46.76], [-7.05, 1.74, 46.76], [-7.05, 0.39, 44.8], [-5.12, 4.54, 44.8], [-5.12, 3.1, 42.85], [-7.05, 1.74, 42.85], [-7.05, 0.39, 40.89], [-5.12, 4.54, 40.89], [-5.12, 3.1, 38.94], [-7.05, 1.74, 38.94], [-7.05, 0.39, 36.98], [-5.12, 4.54, 36.98], [-5.13, 3.09, 35.05], [-7.07, 1.73, 35.03], [-7.13, 0.39, 33.07], [-5.15, 4.61, 33.14], [-5.13, 2.83, 31.57], [-7.03, 1.66, 31.1], [-10.92, 5.58, 52.16], [-8.99, 4.38, 52.9], [-8.98, 3.1, 50.78], [-10.92, 1.74, 50.63], [-10.92, 0.36, 48.68], [-8.99, 4.51, 48.74], [-8.99, 3.1, 46.76], [-10.92, 1.74, 46.76], [-10.92, 0.39, 44.8], [-8.99, 4.54, 44.8], [-8.99, 3.1, 42.85], [-10.92, 1.74, 42.85], [-10.92, 0.39, 40.89], [-8.99, 4.54, 40.89], [-8.99, 3.1, 38.94], [-10.92, 1.74, 38.94], [-10.92, 0.39, 36.98], [-8.99, 4.54, 36.98], [-8.99, 3.13, 34.97], [-10.91, 1.73, 35.04], [-10.85, 0.39, 33.08], [-8.98, 4.51, 32.92], [-8.97, 2.93, 30.97], [-10.9, 1.65, 31.12]], "relaxed_positions_A": [[-7.26, 1.14, 7.58], [-7.26, 4.31, 7.61], [-8.71, 5.53, 7.84], [-7.26, 2.72, 8.42], [-8.71, 2.7, 9.44], [-8.71, 5.56, 9.66], [-7.26, 5.52, 10.63], [-8.71, 2.8, 11.32], [-7.26, 3.97, 11.41], [-7.26, 1.45, 11.52], [-8.71, 2.64, 13.26], [-5.81, 0.11, 13.39], [-7.26, 1.28, 13.43], [-8.71, 4.16, 14.2], [-7.26, 4.11, 15.18], [-7.26, 1.41, 15.29], [-8.71, 1.36, 16.27], [-7.26, 4.23, 17.04], [-8.71, 5.41, 17.08], [-5.81, 2.88, 17.21], [-7.26, 4.06, 18.97], [-7.26, 1.53, 19.09], [-8.71, 2.71, 19.14], [-7.26, 5.59, 19.9], [-8.71, 5.54, 20.89], [-8.71, 2.83, 20.99], [-7.26, 2.78, 21.98], [-8.71, 0.05, 22.74], [-7.26, 1.23, 22.79], [-7.26, 4.31, 22.91], [-8.7, 5.5, 24.71], [-5.84, 2.96, 24.81], [-7.27, 4.14, 24.88], [-8.69, 1.42, 25.66], [-7.25, 1.39, 26.68], [-7.3, 4.21, 26.82], [-5.78, 4.14, 27.72], [-7.11, 1.27, 28.56], [-5.72, 2.59, 28.58], [-5.7, 0.07, 28.6], [-4.35, 1.14, 7.58], [-4.35, 4.31, 7.61], [-5.81, 5.53, 7.84], [-4.35, 2.72, 8.42], [-5.81, 2.7, 9.44], [-5.8, 5.56, 9.66], [-4.35, 5.52, 10.63], [-5.8, 2.8, 11.32], [-4.35, 3.97, 11.41], [-4.35, 1.45, 11.52], [-5.81, 2.64, 13.26], [-2.9, 0.11, 13.39], [-4.35, 1.28, 13.43], [-5.81, 4.16, 14.2], [-4.35, 4.11, 15.18], [-4.35, 1.41, 15.29], [-5.81, 1.36, 16.27], [-4.35, 4.23, 17.04], [-5.81, 5.41, 17.08], [-2.9, 2.88, 17.21], [-4.35, 4.06, 18.97], [-4.35, 1.53, 19.09], [-5.81, 2.71, 19.14], [-4.35, 5.59, 19.9], [-5.81, 5.54, 20.89], [-5.81, 2.83, 20.99], [-4.35, 2.78, 21.98], [-5.81, 0.05, 22.74], [-4.35, 1.23, 22.79], [-4.35, 4.31, 22.91], [-5.83, 5.48, 24.69], [-2.91, 2.96, 24.74], [-4.36, 4.12, 24.83], [-5.83, 1.4, 25.62], [-4.35, 1.35, 26.52], [-4.37, 4.2, 26.68], [-2.89, 4.18, 27.64], [-4.28, 1.33, 28.35], [-2.88, 2.6, 28.45], [-2.86, 0.12, 28.48], [-1.45, 1.14, 7.58], [-1.45, 4.31, 7.61], [-2.9, 5.53, 7.84], [-1.45, 2.72, 8.42], [-2.9, 2.7, 9.44], [-2.9, 5.56, 9.66], [-1.45, 5.52, 10.63], [-2.9, 2.8, 11.32], [-1.45, 3.97, 11.41], [-1.45, 1.45, 11.52], [-2.9, 2.64, 13.26], [0.0, 0.11, 13.39], [-1.45, 1.28, 13.43], [-2.9, 4.16, 14.2], [-1.45, 4.11, 15.18], [-1.45, 1.41, 15.29], [-2.9, 1.36, 16.27], [-1.45, 4.23, 17.04], [-2.9, 5.41, 17.08], [0.0, 2.88, 17.21], [-1.45, 4.06, 18.97], [-1.45, 1.53, 19.09], [-2.9, 2.71, 19.14], [-1.45, 5.59, 19.9], [-2.9, 5.54, 20.89], [-2.9, 2.83, 20.99], [-1.45, 2.78, 21.98], [-2.9, 0.05, 22.74], [-1.45, 1.23, 22.79], [-1.45, 4.31, 22.91], [-2.91, 5.46, 24.64], [-11.58, 2.97, 24.77], [-1.45, 4.12, 24.82], [-2.91, 1.4, 25.52], [-1.45, 1.36, 26.45], [-1.45, 4.22, 26.65], [-0.02, 4.21, 27.68], [-1.47, 1.36, 28.25], [-0.11, 2.64, 28.5], [-0.05, 0.15, 28.51], [-10.16, 1.14, 7.58], [-10.16, 4.31, 7.61], [-11.61, 5.53, 7.84], [-10.16, 2.72, 8.42], [-11.61, 2.7, 9.44], [-11.61, 5.56, 9.66], [-10.16, 5.52, 10.63], [-11.61, 2.8, 11.32], [-10.16, 3.97, 11.41], [-10.16, 1.45, 11.52], [-11.61, 2.64, 13.26], [-8.71, 0.11, 13.39], [-10.16, 1.28, 13.43], [0.0, 4.16, 14.2], [-10.16, 4.11, 15.18], [-10.16, 1.41, 15.29], [0.0, 1.36, 16.27], [-10.16, 4.23, 17.04], [0.0, 5.41, 17.08], [-8.71, 2.88, 17.21], [-10.16, 4.06, 18.97], [-10.16, 1.53, 19.09], [0.0, 2.71, 19.14], [-10.16, 5.59, 19.9], [0.0, 5.54, 20.89], [0.0, 2.83, 20.99], [-10.16, 2.78, 21.98], [0.0, 0.05, 22.74], [-10.16, 1.23, 22.79], [-10.16, 4.31, 22.91], [-11.58, 5.48, 24.67], [-8.7, 2.96, 24.82], [-10.15, 4.14, 24.86], [-11.57, 1.41, 25.57], [-10.15, 1.43, 26.63], [-10.14, 4.26, 26.74], [-8.75, 4.32, 27.82], [-10.26, 1.42, 28.5], [-8.93, 2.92, 28.93], [-8.72, 0.3, 28.64], [-3.19, 5.58, 52.16], [-1.25, 4.38, 52.9], [-1.24, 3.11, 50.79], [-3.18, 1.74, 50.64], [-3.18, 0.37, 48.69], [-1.25, 4.51, 48.75], [-1.25, 3.1, 46.77], [-3.19, 1.74, 46.77], [-3.19, 0.4, 44.81], [-1.25, 4.55, 44.81], [-1.25, 3.1, 42.86], [-3.19, 1.74, 42.86], [-3.19, 0.4, 40.9], [-1.25, 4.55, 40.9], [-1.25, 3.1, 38.95], [-3.19, 1.74, 38.95], [-3.19, 0.4, 36.99], [-1.25, 4.55, 36.99], [-1.24, 3.1, 35.04], [-3.18, 1.75, 35.07], [-3.19, 0.4, 33.14], [-1.23, 4.6, 33.09], [-1.25, 2.79, 31.51], [-3.22, 1.63, 31.15], [-7.06, 5.58, 52.16], [-5.12, 4.38, 52.9], [-5.11, 3.11, 50.79], [-7.05, 1.74, 50.64], [-7.05, 0.37, 48.69], [-5.12, 4.51, 48.75], [-5.12, 3.1, 46.77], [-7.06, 1.74, 46.77], [-7.06, 0.4, 44.81], [-5.12, 4.55, 44.81], [-5.12, 3.1, 42.86], [-7.06, 1.74, 42.86], [-7.06, 0.4, 40.9], [-5.12, 4.55, 40.9], [-5.12, 3.1, 38.95], [-7.06, 1.74, 38.95], [-7.06, 0.4, 36.99], [-5.12, 4.55, 36.99], [-5.13, 3.09, 35.05], [-7.07, 1.74, 35.04], [-7.12, 0.4, 33.08], [-5.15, 4.61, 33.12], [-5.13, 2.84, 31.53], [-7.05, 1.65, 31.11], [-10.93, 5.58, 52.16], [-8.99, 4.38, 52.9], [-8.98, 3.11, 50.79], [-10.92, 1.74, 50.64], [-10.92, 0.37, 48.69], [-8.99, 4.51, 48.75], [-8.99, 3.1, 46.77], [-10.93, 1.74, 46.77], [-10.93, 0.4, 44.81], [-8.99, 4.55, 44.81], [-8.99, 3.1, 42.86], [-10.93, 1.74, 42.86], [-10.93, 0.4, 40.9], [-8.99, 4.55, 40.9], [-8.99, 3.1, 38.95], [-10.93, 1.74, 38.95], [-10.93, 0.4, 36.99], [-8.99, 4.55, 36.99], [-8.99, 3.12, 34.98], [-10.91, 1.74, 35.05], [-10.86, 0.4, 33.1], [-8.99, 4.5, 32.94], [-8.98, 2.92, 31.01], [-10.9, 1.63, 31.13]], "largest_force_eV_per_A": 0.048}, "run_times": ["structure search with the learned potential PET-MAD and D3 (232 atoms): 478 s on 16 vCPUs (AMD EPYC).", "r²SCAN+rVV10 potentials and edges of a bulk crystal in our DFT code, 2 runs (4 to 10 atoms): 5 to 7 s each on 16 vCPUs (Intel Xeon).", "HSE06 band edges of a bulk crystal in our DFT code, 2 runs (4 to 10 atoms): 6 to 27 s each on 16 vCPUs (AMD EPYC, Intel Xeon).", "r²SCAN+rVV10 relaxation of a slab in our DFT code, 5 runs (72 to 232 atoms): 47 to 747 s each on 16 vCPUs (AMD EPYC, Intel Xeon).", "r²SCAN+rVV10 single point of a slab in our DFT code, 5 runs (72 to 232 atoms): 38 to 413 s each on 16 vCPUs (AMD EPYC, Intel Xeon)."]}